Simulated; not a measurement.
{"formula": "YNi4Ga", "space_group": "P-6m2", "property": "Bader charges", "method": {"name": "r²SCAN, with Bader's analysis of the density", "program": "our DFT code", "known_error": "In our tests on over 100 crystals, our DFT code's and VASP's mean charges of an element differed by 0.01 e in the median, and by about 0.3 e at most, in perchlorates, where our DFT code's match a calculation with all the electrons."}, "notes": ["A Bader charge is not an oxidation state: in a salt it's usually smaller, and in an alloy it also counts how the atoms share the space.", "Our own script averages the atoms' charges, and gives any maximum of the density on a bond between two like atoms of a non-metal or metalloid to those atoms.", "Electrons between the atoms, as in an electride, count as an atom's unless the density has a maximum there."], "structure": {"cell": {"a": 5.005, "c": 3.837}, "sites": [["Y", "1a", 0, 0, 0], ["Ni", "1c", "1/3", "2/3", 0], ["Ni", "3k", 0.4971, 0.5029, 0.5], ["Ga", "1e", "2/3", "1/3", 0]], "relaxed_in": "r²SCAN", "starting_structure": "a guess, made by putting other elements into another crystal's structure, and relaxing or resizing it with learned potentials"}, "values": {"mean_charges_e": {"Y": 1.72, "Ni": -0.42, "Ga": -0.02}, "mean_basin_volumes_Å3": {"Y": 14.6, "Ni": 13.8, "Ga": 13.6}}, "ground_state": {"method": "r²SCAN", "program": "our DFT code", "energy_above_hull_meV_per_atom": 42, "magnetic_order": "none"}, "notes_on_the_results": {"notes": ["The remaining notes are on the crystal's structure and ground state.", "The crystal lies 42 meV per atom above another structure of this formula, one built by analogy with a form of CeNi₄Ga, in space group Cmmm."]}, "run_times": {"this_property": ["Our DFT code, r²SCAN single point with Bader charges (6 atoms, 1,300 k-points): 44 s on 4 vCPUs (Intel Xeon)."]}}